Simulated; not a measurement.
{"series": "Adsorption of the compounds M(NMe2)4 on hydroxylated hexagonal La₂O₃(0001), with 10.0 OH per nm²", "what_changes": "the central atom M", "about": "These values are gathered from the members' own records, and the series may have further members that aren't given here. A pair of members is compared in the methods that have both. The methods disagree on it if two put it in opposite orders, each by more than any stated margin, and it's otherwise too close to tell if one is within that margin. Signs are counted likewise. A percentage is null where the mean size is within the margin. Agreement between methods doesn't show that they're right.", "quantities": [{"quantity": "adsorption energy, in eV", "methods_and_checks": ["Plane-wave PAW DFT, with one adsorbate in a periodic slab's cell. A learned potential proposed the poses, r²SCAN+rVV10 relaxed the best, and the other functionals took its lowest structure, which they relaxed again on metals and left as it was elsewhere, so another form may be lower in them. Each value is for the lowest structure found in which the adsorbate stays whole, counted from the clean slab and the free adsorbate, and is negative for binding. A member that reacted in every start, or in effect in its lowest structure, is missing. Reactions weren't searched for and no barrier was calculated, so a member with no remark on a lower product may be only metastable too. Members can also differ in their cell, as each one's coverage shows, and unlike surfaces in their slab's thickness and in how fully they're ended."], "members": [{"member": "Ti(NMe2)4", "note": "0.8 per nm²; Ti bonded to the surface's O at 2.19 Å, hydrogen-bonded; counted from a metastable form of the clean slab; its class is unchecked against measurements", "r²SCAN+rVV10": -1.26, "rev-vdW-DF2": -0.92, "RPBE-D3": -1.28, "HSE06-D3": -1.46, "ωB97M-V": -1.22}, {"member": "Zr(NMe2)4", "note": "0.8 per nm²; Zr bonded to the surface's O at 2.21 Å, hydrogen-bonded; counted from a metastable form of the clean slab; its class is unchecked against measurements", "r²SCAN+rVV10": -2.16, "rev-vdW-DF2": -1.72, "RPBE-D3": -1.97, "HSE06-D3": -2.35, "ωB97M-V": -2.21}, {"member": "Sn(NMe2)4", "note": "0.8 per nm²; N bonded to the surface's La at 2.82 Å, hydrogen-bonded, with 1 La–O bond of the slab opened; counted from a metastable form of the clean slab; its class is unchecked against measurements", "r²SCAN+rVV10": -1.69, "rev-vdW-DF2": -1.13, "RPBE-D3": -1.12, "HSE06-D3": -1.79, "ωB97M-V": -1.57}, {"member": "Hf(NMe2)4", "note": "0.8 per nm²; Hf bonded to the surface's O at 2.19 Å, hydrogen-bonded; counted from a metastable form of the clean slab; its class is unchecked against measurements", "r²SCAN+rVV10": -2.16, "rev-vdW-DF2": -1.7, "RPBE-D3": -1.93, "HSE06-D3": -2.35, "ωB97M-V": -2.21}], "agreement": {"margin": 0.05, "all methods": {"on_each_member's_sign": {"agree": 4, "disagree": 0}, "on_each_pair's_order": {"agree": 4, "disagree": 1, "too_close_to_tell": 1}}, "rev-vdW-DF2 against r²SCAN+rVV10": {"on_each_member's_sign": {"agree": 4, "disagree": 0}, "on_each_pair's_order": {"agree": 5, "disagree": 0, "too_close_to_tell": 1}, "mean_difference": 0.45, "mean_absolute_difference_as_percent_of_the_mean_size": 24.8, "mean_absolute_difference_in_changes_between_members_as_percent_of_their_mean_size": 21.5}, "RPBE-D3 against r²SCAN+rVV10": {"on_each_member's_sign": {"agree": 4, "disagree": 0}, "on_each_pair's_order": {"agree": 4, "disagree": 1, "too_close_to_tell": 1}, "mean_difference": 0.243, "mean_absolute_difference_as_percent_of_the_mean_size": 13.9, "mean_absolute_difference_in_changes_between_members_as_percent_of_their_mean_size": 57.1}, "HSE06-D3 against r²SCAN+rVV10": {"on_each_member's_sign": {"agree": 4, "disagree": 0}, "on_each_pair's_order": {"agree": 5, "disagree": 0, "too_close_to_tell": 1}, "mean_difference": -0.17, "mean_absolute_difference_as_percent_of_the_mean_size": 9.4, "mean_absolute_difference_in_changes_between_members_as_percent_of_their_mean_size": 9.5}, "ωB97M-V against r²SCAN+rVV10": {"on_each_member's_sign": {"agree": 4, "disagree": 0}, "on_each_pair's_order": {"agree": 5, "disagree": 0, "too_close_to_tell": 1}, "mean_difference": 0.015, "mean_absolute_difference_as_percent_of_the_mean_size": 3.6, "mean_absolute_difference_in_changes_between_members_as_percent_of_their_mean_size": 18.9}}}]}